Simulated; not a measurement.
{"series": "Paramagnetic pairs with an interstitial H in rutile TiO₂, at the charge 0", "what_changes": "its partner (a small v is a vacancy)", "about": "These values are gathered from the members' own records, and the series may have further members that aren't given here. A pair of members is compared in the methods that have both. The methods disagree on it if two put it in opposite orders, each by more than any stated margin, and it's otherwise too close to tell if one is within that margin. Signs are counted likewise. A percentage is null where the mean size is within the margin. Agreement between methods doesn't show that they're right.", "quantities": [{"quantity": "the principal hyperfine coupling of ¹⁷O, for the shell and along the axis where it's largest in HSE06, in MHz", "methods_and_checks": ["These are calculated by DFT in VASP, in HSE06, a dielectric-dependent PBE0, r²SCAN and PBEsol, all at HSE06's static structure, with no spin–orbit coupling. Even in the hybrids, a small isotropic part can be off by tens of per cent or more for that reason, as each record's tests on radicals show. Each cell has one k-point. For the same spin density a coupling goes as 1/S. Against measured couplings, HSE06's median error in size was 7% for nuclei other than transition-metal guests' own, which passed our check, and 39% for those, which missed it: d³ and d⁵ ions were too small, and the d⁷ and d⁸ ions of Co, Ni and Cu too large."], "members": [{"member": "H_i, S = 1", "note": "the PAW file's error in its metal's a is large", "HSE06": 4.97, "DD-PBE0": 4.64, "r²SCAN": 3.36, "PBEsol": 3.07}, {"member": "Mg_Ti, S = 1/2", "note": "never the lowest charge", "HSE06": -310.0, "DD-PBE0": -286.0, "r²SCAN": -339.0, "PBEsol": -187.0}], "agreement": {"margin": 1.0, "all methods": {"on_each_member's_sign": {"agree": 2, "disagree": 0}, "on_each_pair's_order": {"agree": 1, "disagree": 0}}, "DD-PBE0 against HSE06": {"on_each_member's_sign": {"agree": 2, "disagree": 0}, "on_each_pair's_order": {"agree": 1, "disagree": 0}, "mean_difference": 11.8, "mean_absolute_difference_as_percent_of_the_mean_size": 7.7, "mean_absolute_difference_in_changes_between_members_as_percent_of_their_mean_size": 7.7}, "r²SCAN against HSE06": {"on_each_member's_sign": {"agree": 2, "disagree": 0}, "on_each_pair's_order": {"agree": 1, "disagree": 0}, "mean_difference": -15.3, "mean_absolute_difference_as_percent_of_the_mean_size": 9.7, "mean_absolute_difference_in_changes_between_members_as_percent_of_their_mean_size": 8.7}, "PBEsol against HSE06": {"on_each_member's_sign": {"agree": 2, "disagree": 0}, "on_each_pair's_order": {"agree": 1, "disagree": 0}, "mean_difference": 60.5, "mean_absolute_difference_as_percent_of_the_mean_size": 39.7, "mean_absolute_difference_in_changes_between_members_as_percent_of_their_mean_size": 39.7}}}, {"quantity": "the principal hyperfine coupling of ⁴⁷Ti, for the shell and along the axis where it's largest in HSE06, in MHz", "methods_and_checks": ["These are calculated by DFT in VASP, in HSE06, a dielectric-dependent PBE0, r²SCAN and PBEsol, all at HSE06's static structure, with no spin–orbit coupling. Even in the hybrids, a small isotropic part can be off by tens of per cent or more for that reason, as each record's tests on radicals show. Each cell has one k-point. For the same spin density a coupling goes as 1/S. Against measured couplings, HSE06's median error in size was 7% for nuclei other than transition-metal guests' own, which passed our check, and 39% for those, which missed it: d³ and d⁵ ions were too small, and the d⁷ and d⁸ ions of Co, Ni and Cu too large."], "members": [{"member": "H_i, S = 1", "note": "the PAW file's error in its metal's a is large", "HSE06": 28.9, "DD-PBE0": 22.4, "r²SCAN": 13.1, "PBEsol": 12.9}, {"member": "Mg_Ti, S = 1/2", "note": "never the lowest charge", "HSE06": 3.82, "DD-PBE0": 3.37, "r²SCAN": 5.12, "PBEsol": 2.51}], "agreement": {"margin": 1.0, "all methods": {"on_each_member's_sign": {"agree": 2, "disagree": 0}, "on_each_pair's_order": {"agree": 1, "disagree": 0}}, "DD-PBE0 against HSE06": {"on_each_member's_sign": {"agree": 2, "disagree": 0}, "on_each_pair's_order": {"agree": 1, "disagree": 0}, "mean_difference": -3.47, "mean_absolute_difference_as_percent_of_the_mean_size": 21.2, "mean_absolute_difference_in_changes_between_members_as_percent_of_their_mean_size": 24.1}, "r²SCAN against HSE06": {"on_each_member's_sign": {"agree": 2, "disagree": 0}, "on_each_pair's_order": {"agree": 1, "disagree": 0}, "mean_difference": -7.25, "mean_absolute_difference_as_percent_of_the_mean_size": 52.3, "mean_absolute_difference_in_changes_between_members_as_percent_of_their_mean_size": 68.2}, "PBEsol against HSE06": {"on_each_member's_sign": {"agree": 2, "disagree": 0}, "on_each_pair's_order": {"agree": 1, "disagree": 0}, "mean_difference": -8.65, "mean_absolute_difference_as_percent_of_the_mean_size": 52.9, "mean_absolute_difference_in_changes_between_members_as_percent_of_their_mean_size": 58.6}}}]}